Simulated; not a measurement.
{"material": "Pm-3m LaPd₃(100) on R-3m KSmS₂(10-14)", "family": "metals on semiconductors and insulators", "design": {"substrate": "KSmS2", "film": "LaPd3", "fit": 1}, "method": "One abrupt interface between two stoichiometric slabs in vacuum, at 0 K, with the film strained to the substrate. Indices are on the axes of each space group's standard setting. Each crystal was relaxed beforehand in r²SCAN+rVV10 in VASP. The learned potential PET-MAD ranked its faces and endings, and with D3 chose the arrangement, and but for magnetic metals and some other magnets set the film's thinning and inner displacements and each slab's far face, which DFT holds as they are. r²SCAN+rVV10 in our DFT code (PAW, 480 eV, dipole correction) relaxed up to 6 Å on each side of the interface, and the same atoms of each slab alone, for up to three pairs of endings. The values are those of the pair with the highest work of separation less the cost of its two cuts, which is the potential's less what the bare slabs gain in DFT. Band edges are those of the unstrained bulk crystals in HSE06, plus any spin–orbit shift from r²SCAN in VASP, lined up by the atoms' potentials in each slab's middle, and followed to the interface along any field there.", "check_against_measurements": {"summary": "The barriers were compared with published measurements on 249 pairs, whatever face was measured and with a pair's two barriers related by its measured gap, and were 0.45 eV off for electrons and 0.53 for holes (root mean square), with the largest misses on wide gaps. Their differences between two substrates under one metal beat predicting none, though for electrons only narrowly without the gaps of over 5 eV, but those between two metals on one substrate didn't: they were 0.44 eV off against 0.38, though 70% of those measured at 0.2 eV or more had the right sign. The works were compared with those of 62 pairs, mostly from liquid drops on ceramics or glass and then raised by 28% (the median by which the solid metals' calculated surface energies exceed their liquids' measured surface tensions), and were 0.76 J/m² too high on average, most of all on nitrides, SiC and diamond, and their differences were worse than predicting none (1.04 against 0.54 J/m²). The dipole is unchecked. Where two metals' barriers were calculated to differ by 0.65 eV or more, the measured difference was typically a third of that, so a ranking of metals is the calculation's, and may not hold in real contacts. The 25 electron barriers that were calculated at 0.6 eV or less, with 1.5 eV or more for holes, were 0.5 eV too low on average. About a fifth of the library was added after this comparison: most of its magnets, ordered alloys and semimetals, every crystal of over 24 atoms, and those with Pr, Nd or a noble gas. Eleven electron barriers with those metals, seven of them Cr's, were then 0.77 eV off, or 0.43 without Cr on BN, which was 2.2 eV too low. Three more were stopped unfinished.", "properties": {"electron barrier": {"bar": "missed, with an error in a change of substrate of 0.63 eV, against a bar of 0.40 and 1.31 for predicting no change", "least_change_taken_as_resolved": "0.65 eV"}, "hole barrier": {"bar": "missed, with an error in a change of substrate of 0.80 eV, against a bar of 0.40 and 1.71 for predicting no change", "least_change_taken_as_resolved": "0.8 eV"}}, "failed": {"a barrier's change between two metals on one substrate": "an error of 0.44 eV, against a bar of 0.40 and 0.38 for predicting no change", "work of separation": "an error in a change of 1.04 J/m², against a bar of 0.45 and 0.54 for predicting no change"}}, "known_limit": "Against measurements of liquid metals on crystals with a gap, this method's works of separation did worse than predicting no change. They are those of ideal, clean faces, and can be many times the measured ones, above all on diamond, SiC and nitrides. Where our DFT code holds a lanthanide's 4f shell in the core, it uses pslibrary's PAW files with an added f projector. That projector was set by agreement with VASP, so a repeat in VASP isn't wholly independent.", "warnings": ["The 4f electrons of Sm are held in the core, as for a trivalent atom, by pslibrary's PAW files with an added f projector that was set by agreement with VASP.", "Nothing tests how far the two crystals would react in time, or whether this interface could be grown. Other faces, endings or oxygen contents can give very different values."], "substrate": {"formula": "KSmS2", "space_group": "R-3m", "lattice_lengths_A": [4.114, 4.114, 21.859], "face": "(10-14)", "cells_in_the_ending": 1, "outer_planes_before_relaxing": "KSmS, S at 0.3 Å, KSmS at 3.1 Å", "on_the_relaxed_bare_face": "each element's outermost atom lies at a depth of 0.0 Å for S, 0.0 Å for K and 0.3 Å for Sm", "hse06_gap_eV": 3.09, "r2scan_rvv10_gap_without_spin_orbit_coupling_eV": 2.55, "spin_orbit_coupling_included": true, "bare_ionisation_energy_eV": 5.38, "bare_electron_affinity_eV": 2.28}, "film": {"formula": "LaPd3", "space_group": "Pm-3m", "lattice_lengths_A": [4.184, 4.184, 4.184], "face": "(100)", "cells_in_the_ending": 1, "outer_planes_before_relaxing": "Pd₂, LaPd at 2.1 Å", "on_the_relaxed_bare_face": "each element's outermost atom lies at a depth of 0.0 Å for Pd and 1.9 Å for La", "note": "The lattice lengths are the unstrained crystal's, and the bare levels the strained film's.", "bare_work_function_eV": 4.86}, "fit": "2 cells of LaPd₃(100) on 1 of KSmS₂(10-14), with [010] along [1-210], in 35.8 Å² and 52 atoms; the film is strained by +4.0% and −1.7% in the plane and −0.7% along its normal", "values": {"electron_barrier_eV": 1.3, "hole_barrier_eV": 1.79, "work_of_separation_J_per_m2": 1.24, "shortest_distance_across_A": 2.7, "interface_dipole_eV": 1.27}, "standard_errors": {"electron_barrier_eV": 0.32, "hole_barrier_eV": 0.32, "interface_dipole_eV": 0.59, "shortest_distance_across_A": 0.08}, "definitions": {"electron_barrier_eV": "The substrate's conduction edge less the Fermi level.", "hole_barrier_eV": "The Fermi level less the substrate's valence edge.", "work_of_separation_J_per_m2": "The energy to part the interface into two relaxed slabs, with the film still strained.", "shortest_distance_across_A": "The shortest distance between an atom of the substrate and one of the film.", "interface_dipole_eV": "How far joining raises the film's levels against the substrate's, from where a common vacuum level puts them.", "standard_errors": "Rough allowances for tied endings, a field in a slab, charge in r²SCAN's bands or a semimetal's gap on the k-mesh. They aren't statistical, and leave out the method's own error."}, "search": ["the learned potential PET-MAD, with D3's dispersion, relaxed 32 placings of 2 pairs of endings, and has a work of separation of 1.31 J/m² for this one", "KSmS₂ ends, before relaxing and in one cell of its face, in KSmS, S at 0.3 Å, KSmS at 3.1 Å", "LaPd₃ ends, before relaxing and in one cell of its face, in Pd₂, LaPd at 2.1 Å", "the potential has no spin, and was given Y in place of Sm"], "other_endings": ["in the same DFT with LaPd₃ ending in LaPd, Pd₂ at 2.1 Å, which ranks 0.01 J/m² behind: electron barrier 0.66 eV, hole barrier 2.43 eV, dipole +0.10 eV and work of separation 1.25 J/m², with a bare work function of 3.05 eV for LaPd₃ and La–S nearest across (its joined cell's furthest atom, of Pd, moved 0.41 Å)", "another pair of endings ties with the first, in this ranking or in the potential's alone, so its values could have come first"], "bonding": "shortest distance across 2.70 Å (Pd–S, the film's atom first); contacts within 1.17 times their covalent radii and 0.7 Å of both atoms' shortest: Pd–S 8.4 per nm² at 2.70–2.76 Å, Pd–Sm 11.2 per nm² at 2.99–3.09 Å, Pd–K 11.2 per nm² at 3.21–3.25 Å", "structure": {"cell_A": [[4.114, 0.0, 0.0], [0.0, 8.698, 0.0], [0.0, 0.0, 44.8]], "symbols": "S K Sm S S K Sm S S K Sm S S K Sm S S K Sm S S K Sm S S K Sm S La Pd Pd Pd La Pd Pd Pd La Pd Pd Pd La Pd Pd Pd La Pd Pd Pd La Pd Pd Pd", "substrate_atoms": 28, "positions_from_the_learned_potential_A": [[2.06, 8.33, 7.15], [0.0, 5.79, 7.18], [0.0, 1.36, 7.53], [2.06, 3.27, 7.5], [4.11, 1.49, 10.16], [2.06, 7.68, 10.23], [2.06, 3.39, 10.24], [4.11, 5.24, 10.42], [2.06, 3.34, 13.0], [0.0, 0.91, 13.17], [0.0, 5.26, 13.17], [2.06, 7.18, 13.34], [4.11, 5.29, 15.99], [2.06, 2.86, 16.15], [2.06, 7.21, 16.15], [0.0, 0.43, 16.32], [2.06, 7.24, 18.97], [0.0, 4.81, 19.14], [0.0, 0.46, 19.14], [2.06, 2.38, 19.31], [4.11, 0.48, 21.85], [2.06, 6.68, 22.09], [2.06, 2.36, 22.06], [4.11, 4.22, 22.23], [2.06, 2.31, 24.84], [4.11, 8.58, 24.82], [4.1, 4.19, 24.97], [2.05, 6.07, 25.32], [2.01, 2.02, 37.65], [4.06, 8.54, 37.27], [2.01, 8.54, 35.45], [4.06, 2.01, 35.49], [2.0, 2.02, 33.36], [4.06, 8.54, 33.37], [2.0, 8.54, 31.33], [4.06, 2.02, 31.33], [2.0, 2.02, 29.21], [4.06, 8.53, 29.33], [2.0, 8.57, 27.35], [4.04, 2.13, 27.2], [2.01, 6.37, 37.65], [4.06, 4.19, 37.27], [2.01, 4.19, 35.45], [4.06, 6.36, 35.49], [2.0, 6.37, 33.36], [4.06, 4.19, 33.37], [2.01, 4.19, 31.33], [4.06, 6.35, 31.32], [2.0, 6.37, 29.18], [4.06, 4.19, 29.3], [1.99, 4.23, 27.18], [4.04, 6.37, 27.16]], "relaxed_positions_A": [[2.06, 8.33, 7.15], [0.0, 5.79, 7.18], [0.0, 1.36, 7.53], [2.06, 3.27, 7.5], [4.11, 1.49, 10.16], [2.06, 7.68, 10.23], [2.06, 3.39, 10.24], [4.11, 5.24, 10.42], [2.06, 3.34, 13.0], [0.0, 0.91, 13.17], [0.0, 5.26, 13.17], [2.06, 7.18, 13.34], [4.11, 5.29, 15.99], [2.06, 2.86, 16.15], [2.06, 7.21, 16.15], [0.0, 0.43, 16.32], [2.06, 7.24, 18.97], [0.0, 4.81, 19.14], [0.0, 0.46, 19.14], [2.06, 2.38, 19.31], [4.11, 0.46, 21.92], [2.05, 6.72, 22.13], [2.05, 2.38, 22.12], [4.11, 4.3, 22.26], [2.05, 2.34, 24.94], [4.1, 8.63, 24.91], [4.1, 4.27, 25.07], [2.04, 6.22, 25.43], [2.01, 2.02, 37.7], [4.07, 8.54, 37.32], [2.01, 8.55, 35.51], [4.07, 2.02, 35.54], [2.01, 2.03, 33.42], [4.07, 8.55, 33.42], [2.01, 8.54, 31.4], [4.06, 2.03, 31.4], [2.01, 2.01, 29.29], [4.07, 8.55, 29.37], [2.01, 8.52, 27.4], [4.05, 2.11, 27.29], [2.01, 6.37, 37.7], [4.07, 4.19, 37.32], [2.01, 4.2, 35.51], [4.07, 6.37, 35.54], [2.01, 6.37, 33.42], [4.07, 4.2, 33.42], [2.01, 4.2, 31.39], [4.06, 6.37, 31.38], [2.01, 6.37, 29.27], [4.07, 4.19, 29.35], [2.01, 4.19, 27.27], [4.06, 6.36, 27.22]], "largest_force_eV_per_A": 0.034}, "run_times": ["structure search with the learned potential PET-MAD and D3 (52 atoms): 74 s on 16 vCPUs (AMD EPYC).", "r²SCAN+rVV10 potentials and edges of a bulk crystal in our DFT code (4 atoms): 5 s on 16 vCPUs (AMD EPYC).", "HSE06 band edges of a bulk crystal in our DFT code (4 atoms): 26 s on 16 vCPUs (Intel Xeon).", "r²SCAN+rVV10 relaxation of a slab in our DFT code, 5 runs (24 to 52 atoms): 39 to 184 s each on 16 vCPUs (Intel Xeon).", "r²SCAN+rVV10 single point of a slab in our DFT code, 5 runs (24 to 52 atoms): 18 to 147 s each on 16 vCPUs (AMD EPYC, Intel Xeon)."]}